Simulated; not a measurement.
{"material": "P6₃/mmc Er(0001) on I-42d AgInSe₂(101)", "family": "metals on semiconductors and insulators", "design": {"substrate": "AgInSe2", "film": "Er", "fit": 1}, "method": "One abrupt interface between two stoichiometric slabs in vacuum, at 0 K, with the film strained to the substrate. Indices are on the axes of each space group's standard setting. Each crystal was relaxed beforehand in r²SCAN+rVV10 in VASP. The learned potential PET-MAD ranked its faces and endings, and with D3 chose the arrangement, and but for magnetic metals and some other magnets set the film's thinning and inner displacements and each slab's far face, which DFT holds as they are. r²SCAN+rVV10 in our DFT code (PAW, 480 eV, dipole correction) relaxed up to 6 Å on each side of the interface, and the same atoms of each slab alone, for up to three pairs of endings. The values are those of the pair with the highest work of separation less the cost of its two cuts, which is the potential's less what the bare slabs gain in DFT. Band edges are those of the unstrained bulk crystals in HSE06, plus any spin–orbit shift from r²SCAN in VASP, lined up by the atoms' potentials in each slab's middle, and followed to the interface along any field there.", "check_against_measurements": {"summary": "The barriers were compared with published measurements on 249 pairs, whatever face was measured and with a pair's two barriers related by its measured gap, and were 0.45 eV off for electrons and 0.53 for holes (root mean square), with the largest misses on wide gaps. Their differences between two substrates under one metal beat predicting none, though for electrons only narrowly without the gaps of over 5 eV, but those between two metals on one substrate didn't: they were 0.44 eV off against 0.38, though 70% of those measured at 0.2 eV or more had the right sign. The works were compared with those of 62 pairs, mostly from liquid drops on ceramics or glass and then raised by 28% (the median by which the solid metals' calculated surface energies exceed their liquids' measured surface tensions), and were 0.76 J/m² too high on average, most of all on nitrides, SiC and diamond, and their differences were worse than predicting none (1.04 against 0.54 J/m²). The dipole is unchecked. Where two metals' barriers were calculated to differ by 0.65 eV or more, the measured difference was typically a third of that, so a ranking of metals is the calculation's, and may not hold in real contacts. The 25 electron barriers that were calculated at 0.6 eV or less, with 1.5 eV or more for holes, were 0.5 eV too low on average. About a fifth of the library was added after this comparison: most of its magnets, ordered alloys and semimetals, every crystal of over 24 atoms, and those with Pr, Nd or a noble gas. Eleven electron barriers with those metals, seven of them Cr's, were then 0.77 eV off, or 0.43 without Cr on BN, which was 2.2 eV too low. Three more were stopped unfinished.", "properties": {"electron barrier": {"bar": "missed, with an error in a change of substrate of 0.63 eV, against a bar of 0.40 and 1.31 for predicting no change", "least_change_taken_as_resolved": "0.65 eV"}, "hole barrier": {"bar": "missed, with an error in a change of substrate of 0.80 eV, against a bar of 0.40 and 1.71 for predicting no change", "least_change_taken_as_resolved": "0.8 eV"}}, "failed": {"a barrier's change between two metals on one substrate": "an error of 0.44 eV, against a bar of 0.40 and 0.38 for predicting no change", "work of separation": "an error in a change of 1.04 J/m², against a bar of 0.45 and 0.54 for predicting no change"}}, "known_limit": "Against measurements of liquid metals on crystals with a gap, this method's works of separation did worse than predicting no change. They are those of ideal, clean faces, and can be many times the measured ones, above all on diamond, SiC and nitrides. Where our DFT code holds a lanthanide's 4f shell in the core, it uses pslibrary's PAW files with an added f projector. That projector was set by agreement with VASP, so a repeat in VASP isn't wholly independent. Our DFT code often warns that a k-mesh, which is shifted off Γ, lacks the crystal's symmetry. For 107 bulk crystals with that warning, the HSE06 gaps were within 0.1 eV of VASP's. Its effect on the slabs is untested.", "warnings": ["The 4f electrons of Er are held in the core, as for a trivalent atom, by pslibrary's PAW files with an added f projector that was set by agreement with VASP.", "Nothing tests how far the two crystals would react in time, or whether this interface could be grown. Other faces, endings or oxygen contents can give very different values."], "caution": "Some of these results are doubtful; see the notes after them.", "substrate": {"formula": "AgInSe2", "space_group": "I-42d", "lattice_lengths_A": [6.128, 6.128, 11.779], "face": "(101)", "cells_in_the_ending": 1, "outer_planes_before_relaxing": "Se, In at 0.7 Å, Se at 1.3 Å, In at 2.0 Å", "on_the_relaxed_bare_face": "each element's outermost atom lies at a depth of 0.0 Å for Se, 1.3 Å for In and 3.2 Å for Ag", "hse06_gap_eV": 0.88, "r2scan_rvv10_gap_without_spin_orbit_coupling_eV": 0.36, "spin_orbit_coupling_included": true, "bare_ionisation_energy_eV": 5.94, "bare_electron_affinity_eV": 5.06}, "film": {"formula": "Er", "space_group": "P6_3/mmc", "lattice_lengths_A": [3.568, 3.568, 5.516], "face": "(0001)", "cells_in_the_ending": 1, "outer_planes_before_relaxing": "Er, Er at 2.8 Å", "note": "The lattice lengths are the unstrained crystal's, and the bare levels the strained film's.", "bare_work_function_eV": 3.37}, "fit": "11 cells of Er(0001) on 3 of AgInSe₂(101), with [1-100] along [010], in 122.1 Å² and 175 atoms; the film is strained by +1.5% and −0.9% in the plane and −0.2% along its normal", "values": {"electron_barrier_eV": -0.27, "hole_barrier_eV": 1.15, "work_of_separation_J_per_m2": 3.09, "shortest_distance_across_A": 2.71, "interface_dipole_eV": -1.42}, "standard_errors": {"electron_barrier_eV": 0.27, "hole_barrier_eV": 0.27, "interface_dipole_eV": 0.27}, "definitions": {"electron_barrier_eV": "The substrate's conduction edge less the Fermi level.", "hole_barrier_eV": "The Fermi level less the substrate's valence edge.", "work_of_separation_J_per_m2": "The energy to part the interface into two relaxed slabs, with the film still strained.", "shortest_distance_across_A": "The shortest distance between an atom of the substrate and one of the film.", "interface_dipole_eV": "How far joining raises the film's levels against the substrate's, from where a common vacuum level puts them.", "standard_errors": "Rough allowances for tied endings, a field in a slab, charge in r²SCAN's bands or a semimetal's gap on the k-mesh. They aren't statistical, and leave out the method's own error."}, "search": ["the learned potential PET-MAD, with D3's dispersion, relaxed 32 placings of 2 pairs of endings, and has a work of separation of 2.47 J/m² for this one", "AgInSe₂ ends, before relaxing and in one cell of its face, in Se, In at 0.7 Å, Se at 1.3 Å, In at 2.0 Å", "Er ends, before relaxing and in one cell of its face, in Er, Er at 2.8 Å", "the potential has no spin, and was given Y in place of Er"], "other_endings": ["in the same DFT with AgInSe₂ ending in Ag, Se at 0.7 Å, Ag at 1.4 Å, Se at 2.1 Å, which ranks 0.74 J/m² behind: electron barrier −0.07 eV, hole barrier 0.96 eV, dipole −1.52 eV and work of separation 2.35 J/m², with a bare ionisation energy of 5.85 eV for AgInSe₂ and Er–Se nearest across (its joined cell's furthest atom, of Ag, moved 2.25 Å; less sure, for charge in r²SCAN's own bands, a negative barrier, a rearranged joined cell, a rearranged bare slab and the start of a reaction or of mixing)"], "bonding": "shortest distance across 2.71 Å (Er–Se, the film's atom first); contacts within 1.17 times their covalent radii and 0.7 Å of both atoms' shortest: Er–Se 28.7 per nm² at 2.71–3.52 Å, Er–In 9.0 per nm² at 2.99–3.30 Å, Er–Ag 1.6 per nm² at 3.08–3.21 Å", "structure": {"cell_A": [[6.128, 0.0, 0.0], [-3.064, 19.917, 0.0], [0.0, 0.0, 53.76]], "symbols": "Ag Se Ag Se In Se In Se Ag Se Ag Se In Se In Se Ag Se Ag Se In Se In Se Ag Se Ag Se In Se In Se Ag Se Ag Se In Se In Se Ag Se Ag Se In Se In Se Ag Se Ag Se In Se In Se Ag Se Ag Se In Se In Se Ag Se Ag Se In Se In Se Ag Se Ag Se In Se In Se Ag Se Ag Se In Se In Se Ag Se Ag Se In Se In Se Ag Se Ag Se In Se In Se Ag Se Ag Se In Se In Se Ag Se Ag Se In Se In Se Er Er Er Er Er Er Er Er Er Er Er Er Er Er Er Er Er Er Er Er Er Er Er Er Er Er Er Er Er Er Er Er Er Er Er Er Er Er Er Er Er Er Er Er Er Er Er Er Er Er Er Er Er Er Er", "substrate_atoms": 120, "positions_from_the_learned_potential_A": [[2.94, 19.66, 7.95], [-1.97, 14.5, 7.24], [-0.31, 15.82, 8.67], [-1.37, 18.34, 9.01], [3.16, 13.85, 9.51], [1.63, 15.82, 10.34], [3.08, 17.9, 10.97], [1.53, 19.86, 11.62], [-0.0, 15.24, 12.33], [-1.56, 17.26, 13.01], [-0.0, 19.27, 13.69], [1.53, 14.66, 14.4], [3.06, 16.66, 15.05], [1.56, 18.67, 15.73], [-0.0, 14.04, 16.4], [-1.53, 16.04, 17.06], [-0.0, 18.07, 17.76], [1.5, 13.44, 18.44], [3.06, 15.46, 19.12], [1.53, 17.49, 19.83], [3.06, 19.48, 20.48], [-1.5, 14.86, 21.16], [-0.0, 16.87, 21.84], [-1.53, 18.87, 22.49], [3.06, 14.26, 23.2], [1.5, 16.27, 23.88], [3.06, 18.29, 24.56], [-1.53, 13.68, 25.27], [-0.0, 15.67, 25.92], [-1.5, 17.69, 26.6], [-0.0, 19.7, 27.28], [1.53, 15.06, 27.93], [2.96, 17.13, 28.66], [1.53, 19.19, 29.38], [0.57, 14.45, 30.48], [-1.32, 16.57, 30.48], [-0.67, 19.17, 30.9], [-1.22, 13.85, 33.0], [2.66, 15.96, 31.87], [-0.3, 18.34, 33.62], [2.94, 6.38, 7.95], [4.16, 1.22, 7.24], [-0.31, 2.54, 8.67], [4.76, 5.06, 9.01], [3.16, 0.57, 9.51], [1.63, 2.54, 10.34], [3.08, 4.62, 10.97], [1.53, 6.59, 11.62], [-0.0, 1.96, 12.33], [4.56, 3.98, 13.01], [-0.0, 5.99, 13.69], [1.53, 1.38, 14.4], [3.06, 3.38, 15.05], [1.56, 5.39, 15.73], [-0.0, 0.77, 16.4], [4.6, 2.76, 17.06], [-0.0, 4.79, 17.76], [1.5, 0.17, 18.44], [3.06, 2.18, 19.12], [1.53, 4.21, 19.83], [3.06, 6.21, 20.48], [4.63, 1.58, 21.16], [-0.0, 3.59, 21.84], [4.6, 5.59, 22.49], [3.06, 0.98, 23.2], [1.5, 3.0, 23.88], [3.06, 5.01, 24.56], [4.6, 0.4, 25.27], [-0.0, 2.4, 25.92], [4.63, 4.41, 26.6], [-0.0, 6.42, 27.28], [1.53, 1.78, 27.93], [2.89, 3.94, 28.53], [1.33, 5.82, 29.4], [0.46, 1.12, 30.42], [4.62, 2.96, 30.31], [5.08, 5.57, 30.65], [5.71, 0.82, 33.18], [2.9, 2.25, 32.15], [-0.02, 4.97, 33.22], [-0.12, 13.02, 7.95], [1.1, 7.86, 7.24], [2.75, 9.18, 8.67], [1.69, 11.7, 9.01], [0.1, 7.21, 9.51], [4.7, 9.18, 10.34], [0.02, 11.26, 10.97], [-1.54, 13.22, 11.62], [3.06, 8.6, 12.33], [1.5, 10.62, 13.01], [3.06, 12.63, 13.69], [4.6, 8.02, 14.4], [-0.0, 10.02, 15.05], [-1.5, 12.03, 15.73], [3.06, 7.4, 16.4], [1.53, 9.4, 17.06], [3.06, 11.43, 17.76], [4.56, 6.81, 18.44], [-0.0, 8.82, 19.12], [-1.53, 10.85, 19.83], [-0.0, 12.85, 20.48], [1.56, 8.22, 21.16], [3.06, 10.23, 21.84], [1.53, 12.23, 22.49], [-0.0, 7.62, 23.2], [4.56, 9.63, 23.88], [-0.0, 11.65, 24.56], [1.53, 7.04, 25.27], [3.06, 9.04, 25.92], [1.56, 11.05, 26.6], [3.06, 13.06, 27.28], [4.6, 8.42, 27.93], [-0.25, 10.62, 28.56], [-1.61, 12.66, 29.41], [3.29, 7.55, 30.17], [1.59, 9.67, 30.26], [2.28, 12.24, 30.78], [2.97, 7.09, 33.11], [0.64, 9.05, 32.6], [2.8, 11.05, 33.44], [3.94, 12.07, 46.52], [2.96, 10.27, 43.75], [3.95, 12.09, 40.87], [3.11, 10.29, 38.1], [-1.69, 12.37, 35.34], [-2.18, 15.69, 46.52], [2.96, 13.89, 43.75], [-2.18, 15.71, 40.87], [2.7, 14.0, 37.61], [-1.73, 15.87, 34.8], [0.88, 13.88, 46.52], [-0.11, 12.08, 43.75], [0.88, 13.9, 40.87], [-0.07, 12.13, 38.23], [1.51, 13.64, 33.65], [-2.18, 19.31, 46.52], [2.96, 17.51, 43.75], [-2.18, 19.33, 40.87], [3.01, 17.5, 38.09], [-2.32, 19.26, 35.24], [0.88, 17.5, 46.52], [-0.11, 15.7, 43.75], [0.88, 17.52, 40.87], [-0.27, 15.61, 38.02], [1.33, 16.97, 35.33], [0.88, 3.02, 46.52], [-0.11, 1.22, 43.75], [0.88, 3.03, 40.87], [-0.12, 1.25, 37.99], [0.76, 2.83, 34.75], [3.94, 1.21, 46.52], [-0.11, 19.32, 43.75], [3.95, 1.22, 40.87], [-0.06, 19.25, 38.05], [3.75, 0.92, 35.07], [0.88, 6.64, 46.52], [-0.11, 4.84, 43.75], [0.88, 6.66, 40.87], [-0.12, 4.83, 37.89], [0.89, 6.84, 35.07], [3.94, 4.83, 46.52], [2.96, 3.03, 43.75], [3.95, 4.84, 40.87], [2.91, 3.05, 37.78], [3.8, 4.9, 34.73], [0.88, 10.26, 46.52], [-0.11, 8.46, 43.75], [0.88, 10.28, 40.87], [-0.08, 8.46, 38.03], [1.12, 10.48, 35.58], [3.94, 8.45, 46.52], [2.96, 6.65, 43.75], [3.95, 8.47, 40.87], [3.01, 6.71, 37.88], [4.13, 8.86, 34.84]], "relaxed_positions_A": [[2.94, 19.66, 7.95], [-1.97, 14.5, 7.24], [-0.31, 15.82, 8.67], [-1.37, 18.34, 9.01], [3.16, 13.85, 9.51], [1.63, 15.82, 10.34], [3.08, 17.9, 10.97], [1.53, 19.86, 11.62], [0.0, 15.24, 12.33], [-1.56, 17.26, 13.01], [0.0, 19.27, 13.69], [1.53, 14.66, 14.4], [3.06, 16.66, 15.05], [1.56, 18.67, 15.73], [0.0, 14.04, 16.4], [-1.53, 16.04, 17.06], [0.0, 18.07, 17.76], [1.5, 13.44, 18.44], [3.06, 15.46, 19.12], [1.53, 17.49, 19.83], [3.06, 19.48, 20.48], [-1.5, 14.86, 21.16], [0.0, 16.87, 21.84], [-1.53, 18.87, 22.49], [3.06, 14.26, 23.2], [1.5, 16.27, 23.88], [3.06, 18.29, 24.56], [-1.53, 13.68, 25.27], [0.0, 15.67, 25.92], [-1.5, 17.69, 26.6], [0.0, 19.7, 27.28], [1.53, 15.06, 27.93], [2.92, 17.25, 28.66], [1.25, 19.14, 29.47], [1.16, 15.02, 30.85], [-1.35, 16.16, 30.41], [-1.52, 19.03, 30.27], [-0.79, 14.46, 34.1], [2.77, 16.96, 32.12], [0.77, 17.55, 35.37], [2.94, 6.38, 7.95], [4.16, 1.22, 7.24], [-0.31, 2.54, 8.67], [4.76, 5.06, 9.01], [3.16, 0.57, 9.51], [1.63, 2.54, 10.34], [3.08, 4.62, 10.97], [1.53, 6.59, 11.62], [0.0, 1.96, 12.33], [4.56, 3.98, 13.01], [0.0, 5.99, 13.69], [1.53, 1.38, 14.4], [3.06, 3.38, 15.05], [1.56, 5.39, 15.73], [0.0, 0.77, 16.4], [4.6, 2.76, 17.06], [0.0, 4.79, 17.76], [1.5, 0.17, 18.44], [3.06, 2.18, 19.12], [1.53, 4.21, 19.83], [3.06, 6.21, 20.48], [4.63, 1.58, 21.16], [0.0, 3.59, 21.84], [4.6, 5.59, 22.49], [3.06, 0.98, 23.2], [1.5, 3.0, 23.88], [3.06, 5.01, 24.56], [4.6, 0.4, 25.27], [0.0, 2.4, 25.92], [4.63, 4.41, 26.6], [0.0, 6.42, 27.28], [1.53, 1.78, 27.93], [3.02, 3.84, 28.68], [1.41, 5.85, 29.38], [-0.28, 1.4, 29.94], [4.48, 3.5, 30.83], [5.46, 6.05, 31.07], [5.45, 0.86, 33.07], [2.26, 0.52, 32.62], [1.14, 4.47, 33.12], [-0.12, 13.02, 7.95], [1.1, 7.86, 7.24], [2.75, 9.18, 8.67], [1.69, 11.7, 9.01], [0.1, 7.21, 9.51], [4.7, 9.18, 10.34], [0.02, 11.26, 10.97], [-1.54, 13.22, 11.62], [3.06, 8.6, 12.33], [1.5, 10.62, 13.01], [3.06, 12.63, 13.69], [4.6, 8.02, 14.4], [0.0, 10.02, 15.05], [-1.5, 12.03, 15.73], [3.06, 7.4, 16.4], [1.53, 9.4, 17.06], [3.06, 11.43, 17.76], [4.56, 6.81, 18.44], [0.0, 8.82, 19.12], [-1.53, 10.85, 19.83], [0.0, 12.85, 20.48], [1.56, 8.22, 21.16], [3.06, 10.23, 21.84], [1.53, 12.23, 22.49], [0.0, 7.62, 23.2], [4.56, 9.63, 23.88], [0.0, 11.65, 24.56], [1.53, 7.04, 25.27], [3.06, 9.04, 25.92], [1.56, 11.05, 26.6], [3.06, 13.06, 27.28], [4.6, 8.42, 27.93], [-0.11, 10.49, 28.68], [-1.51, 12.59, 29.49], [3.34, 7.56, 30.17], [1.8, 9.73, 30.37], [2.16, 12.41, 30.43], [4.25, 6.18, 35.23], [0.54, 8.89, 32.47], [2.27, 12.32, 33.35], [3.63, 11.74, 46.03], [2.64, 9.94, 43.27], [3.63, 11.76, 40.38], [2.78, 9.92, 37.63], [-1.98, 12.12, 35.33], [-2.5, 15.36, 46.03], [2.64, 13.56, 43.27], [-2.5, 15.38, 40.38], [2.61, 13.55, 37.76], [-0.29, 16.91, 32.81], [0.56, 13.55, 46.03], [-0.43, 11.75, 43.27], [0.57, 13.57, 40.38], [-0.28, 11.78, 37.93], [-0.31, 12.48, 32.15], [-2.5, 18.98, 46.03], [2.64, 17.18, 43.27], [-2.5, 19.0, 40.38], [2.47, 17.07, 37.63], [-2.53, 18.65, 34.79], [0.56, 17.17, 46.03], [-0.43, 15.37, 43.27], [0.57, 17.19, 40.38], [-0.66, 15.28, 36.97], [2.31, 15.03, 34.55], [0.56, 2.69, 46.03], [-0.43, 0.88, 43.27], [0.57, 2.7, 40.38], [-0.27, 0.89, 37.76], [0.86, 2.29, 34.85], [3.63, 0.88, 46.03], [-0.43, 18.99, 43.27], [3.63, 0.89, 40.38], [-0.55, 18.89, 37.73], [3.75, 0.61, 35.22], [0.56, 6.31, 46.03], [-0.43, 4.51, 43.27], [0.57, 6.32, 40.38], [-0.49, 4.5, 37.36], [0.96, 6.71, 34.66], [3.63, 4.5, 46.03], [2.64, 2.69, 43.27], [3.63, 4.51, 40.38], [2.71, 2.72, 37.65], [3.87, 3.73, 33.46], [0.56, 9.93, 46.03], [-0.43, 8.13, 43.27], [0.57, 9.94, 40.38], [-0.42, 8.18, 37.44], [0.93, 10.36, 35.05], [3.63, 8.12, 46.03], [2.64, 6.32, 43.27], [3.63, 8.13, 40.38], [2.54, 6.35, 37.68], [4.0, 8.87, 34.19]], "largest_force_eV_per_A": 0.048}, "notes_on_the_results": {"warnings": ["The Fermi level has reached r²SCAN's own conduction band, whose carriers hold it back, so the barriers are less sure. The edges are read just behind the relaxed atoms.", "A negative barrier's size isn't reliable, since the edges were corrected after the charge had settled, and the k-mesh misses the band's extremum. It means that there is little or no barrier, and that the other is about the gap.", "The joined cell has rearranged, moving an atom of Se in AgInSe₂ by 3.4 Å and an atom of Er in Er by 3.4 Å, and another search could end elsewhere.", "The crystals have begun to react or mix, and the values include that. These atoms have lost at least half of their shortest bonds to their own crystal, and are bonded to the other: 1 Ag of AgInSe₂ (from Se to Er), 3 In of AgInSe₂ (from Se to Er), 5 Se of AgInSe₂ (from In to Er) and 2 Er of Er (from Er to Se)."]}, "run_times": ["structure search with the learned potential PET-MAD and D3 (175 atoms): 347 s on 16 vCPUs (Intel Xeon).", "r²SCAN+rVV10 potentials and edges of a bulk crystal in our DFT code (8 atoms): 7 s on 16 vCPUs (AMD EPYC).", "HSE06 band edges of a bulk crystal in our DFT code (8 atoms): 14 s on 16 vCPUs (AMD EPYC).", "r²SCAN+rVV10 relaxation of a slab in our DFT code, 7 runs (55 to 175 atoms): 131 to 3,855 s each on 16 vCPUs (AMD EPYC, Intel Xeon).", "r²SCAN+rVV10 single point of a slab in our DFT code, 2 runs (175 atoms): 433 to 710 s each on 60 vCPUs (Intel Xeon).", "r²SCAN+rVV10 single point of a slab in our DFT code, 3 runs (55 to 120 atoms): 193 to 518 s each on 16 vCPUs (AMD EPYC, Intel Xeon)."]}